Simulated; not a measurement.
{"film": "amorphous In–Zn oxide (In:Zn = 2:1)", "defect": "two H in an oxygen vacancy", "series": "Pairs of H in oxygen vacancies in amorphous In–Zn oxide (In:Zn = 2:1), from site to site", "method": "Plane-wave PAW DFT in our DFT code, at the one k-point (¼, ¼, ¼) and at the film's own fixed lattice. r²SCAN found the structures, with the middle of a smooth cutoff at 330 eV in the searches and then at 540 eV. HSE06, DD-PBE0 and HISS are single points at those structures, at 510 eV. DD-PBE0 has 1/ε∞ = 0.246 of exact exchange, by the film's calculated ε∞, and HISS is a double range-separated hybrid. An even number of electrons was relaxed without spin, and then tested for a lower magnetic state in r²SCAN, but in the hybrids only at saddles with a narrow gap. \"HSE06, relaxed\" is no single point, but has each structure converged again in HSE06. At each charge DFT relaxed starting structures about the site, and for a full shell that stayed there a learned potential proposed more. The lowest form at the site was taken, which needn't be the lowest in the cell. Where hops were searched, it then settled, step by step, into any lower minimum that it reaches with its electrons kept, either over less than 0.2 eV or, if that minimum is no hop away, by a way no higher than its lowest hop. Values are for the settled form unless they say otherwise. At charge 0 only forms with both H on metals were searched, and others may lie lower. At +2, which was searched less widely, the pair is H₂, or one H on metal with a hydroxyl near it. A hop moves an O or H by over 1.5 Å to another site, or changes what an H is bonded to. It keeps any trapped electrons at every minimum and saddle on its way, and in r²SCAN has a barrier back of at least 0.15 eV. Its barrier is r²SCAN's highest saddle over the start, with no zero-point energy or correction for images. Where it has several, those within 0.1 eV of that one were tested too, and some lower ones, as where its prefactor is large. Its rate adds the waiting time over any of them that lengthens the wait by a quarter or more in some method. An untested one may still be the slowest. A rate is along that one way, and counts no time in any minimum but the start. A hop's end may fall further. A single hop may be undone, so these aren't the activation energies of diffusion. Climbing-image nudged elastic bands (NEBs) ran towards the likeliest neighbouring minima. A saddle was sought at each hump, and any that converged was relaxed down both sides, until saddles, or NEBs with no hump, joined the two ends, or a few rounds had run. The lowest hops found are given, with each sort of end in turn. Rates are from harmonic transition-state theory with quantum modes and no thermal expansion, times Skodje and Truhlar's tunnelling factor for a parabolic barrier. A prefactor is one saddle's rate divided by exp(−barrier/kT), so it includes the zero-point energy, which the barrier leaves out. Every method's rate has r²SCAN's prefactor, in which any other mode within 15 cm⁻¹ of zero counts as 15. The modes are the whole cell's, at the lower cutoff. Structures and charges are r²SCAN's. In, Ga and Zn count as bonded to O within 2.65, 2.35 and 2.5 Å, and to H within 2.45, 2.2 and 2.25. A bond to O is broken or made if it passes that by 0.15 Å on both sides. Coordinates are in Å from the O, the vacant site, the H or the middle of two H.", "film's_making": "The film is modelled by 8 cubic, periodic and stoichiometric cells of 168 atoms, with no surface and no hydrogen of their own. A learned potential cooled each from a melt, at 30 K/ps from 1,900 to 700 K, at no pressure. Most compositions were cooled more slowly, but those like this one then tend to crystallise. r²SCAN relaxed the cells to zero pressure, though a cube keeps a shear stress of about 1 GPa, and aged them: it put a vacancy (neutral, and +2) or a proton at each O, or a hydride beside each metal atom, relaxed, undid that and relaxed again, and kept any form that was over 0.04 eV lower with no O–O or metal–metal bond. A wider search can still find lower ones. A sputtered or ALD film isn't made so, and its structure may differ.", "known_errors": "At 34 sites r²SCAN's search was repeated with twice the effort and another seed. Of their 50 lowest barriers, 37 stayed within 0.05 eV. The rest moved by a median of 24%, and three several-fold, mostly as the defect began in another form. At the full cutoff and with opposite finite differences, 12 hops' r²SCAN prefactors moved by 0.08 of a decade (root mean square; 20%), but the harmonic approximation itself wasn't tested. Converged again in cells eight times as large, in r²SCAN at the lower cutoff, 61 barriers moved by 0.10 eV (root mean square; 12% of their mean), and most where the defect rearranges the film widely. Nine more had saddles whose filled level lay over r²SCAN's conduction edge or within 0.3 eV of it, and at least four of those ionised. Even with their electrons kept at the defect, the nine fell by 25% on average (17% in HSE06 at those structures), and two by over 75%. At the same structures, 31 r²SCAN barriers differed in VASP by 0.05 eV (root mean square; 6%). Against the RPA at the same structures, 36 barriers of defects with H were on average 12% lower in r²SCAN, and 7 to 8% in HSE06 and DD-PBE0, while HISS's scattered by 12%. For 24 of bare vacancies, the root mean square difference was 5% in HSE06 and DD-PBE0, 10% in r²SCAN and 14% in HISS.", "lab_check": "We found no measured barrier or rate that is known to be this defect's, so these values are unchecked. Models of films' anneals and transistors' drift that were built on like calculations have missed their tests against measurements.", "cell": {"atoms": "In48 Zn24 O96", "side_Å": 13.0, "film's_density_g/cm³": 6.48}, "site": "cell 2, site 93 (In4), an O that was chosen at random, apart from its cell's others", "charges": [{"charge": "0", "start": {"vacant_O_site_in_the_perfect_film": {"its_metals_(and_how_many_O_each_has)": "In at 2.13 Å (6 O), In at 2.17 Å (5 O), In at 2.18 Å (5 O), In at 2.24 Å (5 O)", "Bader_charge_e": -1.29, "electron's_potential_energy_over_the_mean_at_O_eV": 0.03}, "hydrogen_is": "two H on metals", "hydrogen": [{"nearest_O_Å": 2.512, "its_metals": "In at 1.82 Å (5 O), In at 2.28 Å (4 O)", "other_H_Å": 3.377, "Bader_charge_e": -0.45}, {"nearest_O_Å": 2.402, "its_metals": "In at 1.81 Å (5 O), In at 2.02 Å (5 O)", "other_H_Å": 3.377, "Bader_charge_e": -0.43}]}, "search": "61 relaxations at neighbouring places, 19 NEBs and 27 saddles", "ionising": "It can give electrons to the conduction band, as it becomes H₂. In r²SCAN the lowest such way found has its top 0.79 eV over the start. That is only an upper bound, and has no rate, since the band lies well over its true edge at this k-point. That way is lower than any hop that was found at this charge, so in r²SCAN it would probably ionise first.", "hops": [{"hop": "H moves among the metals", "saddles_on_the_way": 4, "H_moves_Å": [2.98, 4.05], "film's_change": {"furthest_move": "O by 1.53 Å", "move_over_0.5_Å": "4 O", "bonds_broken": "1 In–O", "bonds_made": "2 In–O"}, "saddle": {"its_unstable_mode_moves_most": "O", "hydrogen": [{"nearest_O_Å": 2.29, "its_metals": "In at 1.75 Å (4 O), In at 2.03 Å (4 O)", "other_H_Å": 2.775, "Bader_charge_e": -0.4}, {"nearest_O_Å": 2.447, "its_metals": "In at 1.87 Å (4 O), In at 2.11 Å (4 O)", "other_H_Å": 2.775, "Bader_charge_e": -0.48}], "moving_O's_metals": "In at 1.98 Å (4 O), In at 2.04 Å (5 O), In at 2.17 Å (6 O)", "atoms_within_3.5_Å_of_the_moving_O_xyz": "O 0.00 0.00 0.00; In -0.90 -1.10 1.38; In 1.06 -0.53 -1.66; In 0.02 2.16 0.12; O 1.76 1.64 -1.05; O 0.53 1.81 2.04; O -2.14 -0.48 -2.17; O 0.43 -2.63 -1.60; O -2.14 -2.37 0.22; O -1.94 0.29 2.56; O -0.85 2.58 -1.81; O 0.37 0.60 -3.26; In 2.34 0.92 2.38", "imaginary_wavenumber_cm⁻¹": 85}, "end": {"hydrogen_is": "two H on metals", "hydrogen": [{"nearest_O_Å": 2.491, "its_metals": "In at 1.83 Å (4 O), In at 1.91 Å (4 O)", "other_H_Å": 2.835, "Bader_charge_e": -0.44}, {"nearest_O_Å": 2.389, "its_metals": "In at 1.96 Å (5 O), In at 1.99 Å (4 O)", "other_H_Å": 2.835, "Bader_charge_e": -0.47}]}, "end_over_the_start_eV": {"r²SCAN": 0.74, "HSE06": 0.66, "DD-PBE0": 0.66, "HISS": 0.54}, "barrier_eV": {"r²SCAN": 0.98, "HSE06": 0.86, "DD-PBE0": 0.86, "HISS": 0.74}, "barrier's_range_across_methods": {"eV": 0.25, "percent_of_their_mean": 28}, "zero-point_change_eV": 0.03, "rates": {"100 °C": {"prefactor_THz": 2.9, "log10_of_the_rate_per_second": {"r²SCAN": -0.8, "HSE06": 0.9, "DD-PBE0": 0.8, "HISS": 2.5}, "range_in_decades": 3.3, "H's_rate_over_D's": 1.0}, "250 °C": {"prefactor_THz": 3.6, "log10_of_the_rate_per_second": {"r²SCAN": 3.1, "HSE06": 4.3, "DD-PBE0": 4.2, "HISS": 5.4}, "range_in_decades": 2.4, "H's_rate_over_D's": 1.0}, "400 °C": {"prefactor_THz": 3.9, "log10_of_the_rate_per_second": {"r²SCAN": 5.2, "HSE06": 6.2, "DD-PBE0": 6.1, "HISS": 7.1}, "range_in_decades": 1.8, "H's_rate_over_D's": 1.0}}, "notes": ["At the saddle, relaxing in HSE06 led to another structure, with a move of 0.7 Å, so that has no value."]}, {"hop": "H moves among the metals", "saddles_on_the_way": 3, "H_moves_Å": [0.06, 3.04], "film's_change": {"furthest_move": "O by 2.03 Å", "move_over_0.5_Å": "2 O and 1 In", "bonds_broken": "1 In–O and 1 Zn–O", "bonds_made": "2 In–O"}, "saddle": {"its_unstable_mode_moves_most": "H", "hydrogen": [{"nearest_O_Å": 2.321, "its_metals": "In at 1.92 Å (5 O), In at 1.93 Å (4 O)", "other_H_Å": 2.771, "Bader_charge_e": -0.46}, {"nearest_O_Å": 2.378, "its_metals": "In at 1.95 Å (4 O), In at 1.98 Å (4 O), Zn at 2.00 Å (3 O)", "other_H_Å": 2.771, "Bader_charge_e": -0.45}], "atoms_within_3.5_Å_of_the_moving_H_xyz": "H 0.00 0.00 0.00; In -0.05 -1.66 1.03; In -0.31 1.95 0.12; Zn 0.41 0.31 -1.93; O 1.52 1.55 -0.97; O -1.42 -1.94 -0.50; O -2.23 1.07 0.08; O 2.00 -1.21 1.11; H -0.11 0.87 2.63; In 3.16 0.66 0.10; O -1.15 1.06 -2.85; O 0.88 -1.11 -3.05; O -0.67 -1.65 3.00; O 0.62 -3.44 0.07", "imaginary_wavenumber_cm⁻¹": 119}, "end": {"hydrogen_is": "two H on metals", "hydrogen": [{"nearest_O_Å": 2.553, "its_metals": "In at 1.80 Å (5 O), In at 2.32 Å (4 O)", "other_H_Å": 3.426, "Bader_charge_e": -0.43}, {"nearest_O_Å": 2.498, "its_metals": "Zn at 1.66 Å (3 O), In at 1.96 Å (6 O)", "other_H_Å": 3.426, "Bader_charge_e": -0.44}]}, "end_over_the_start_eV": {"r²SCAN": 0.48, "HSE06": 0.51, "DD-PBE0": 0.51, "HISS": 0.47}, "barrier_eV": {"r²SCAN": 1.14, "HSE06": 1.02, "DD-PBE0": 1.02, "HISS": 0.95}, "barrier's_range_across_methods": {"eV": 0.19, "percent_of_their_mean": 18}, "zero-point_change_eV": 0.0, "rates": {"100 °C": {"prefactor_THz": 17.0, "log10_of_the_rate_per_second": {"r²SCAN": -2.2, "HSE06": -0.5, "DD-PBE0": -0.6, "HISS": 0.4}, "range_in_decades": 2.5, "H's_rate_over_D's": 1.2}, "250 °C": {"prefactor_THz": 17.0, "log10_of_the_rate_per_second": {"r²SCAN": 2.2, "HSE06": 3.4, "DD-PBE0": 3.4, "HISS": 4.1}, "range_in_decades": 1.8, "H's_rate_over_D's": 1.2}, "400 °C": {"prefactor_THz": 17.0, "log10_of_the_rate_per_second": {"r²SCAN": 4.7, "HSE06": 5.6, "DD-PBE0": 5.6, "HISS": 6.1}, "range_in_decades": 1.4, "H's_rate_over_D's": 1.1}}}, {"hop": "H moves among the metals", "saddles_on_the_way": 4, "H_moves_Å": [5.71, 3.5], "film's_change": {"furthest_move": "O by 0.93 Å", "move_over_0.5_Å": "2 O", "bonds_broken": "1 In–O and 1 Zn–O", "bonds_made": "1 Zn–O"}, "saddle": {"its_unstable_mode_moves_most": "H", "hydrogen": [{"nearest_O_Å": 2.233, "its_metals": "Zn at 1.80 Å (4 O), Zn at 2.02 Å (4 O), In at 2.27 Å (5 O)", "other_H_Å": 4.453, "Bader_charge_e": -0.45}, {"nearest_O_Å": 2.474, "its_metals": "In at 1.83 Å (5 O), In at 2.13 Å (4 O)", "other_H_Å": 4.453, "Bader_charge_e": -0.45}], "atoms_within_3.5_Å_of_the_moving_H_xyz": "H 0.00 0.00 0.00; Zn 1.67 0.54 0.40; Zn -0.81 1.47 1.13; O -2.18 0.31 0.39; In -0.04 -1.50 1.70; O 0.67 0.59 2.19; O 1.90 0.20 -1.51; O 1.71 -1.71 0.59; O -0.37 -1.02 -2.50; In 1.27 -2.02 -1.43; In -2.31 -0.29 -1.52; In 0.46 0.99 -2.84; O -0.19 3.19 0.01; O -1.60 1.59 -2.32", "imaginary_wavenumber_cm⁻¹": 267}, "end": {"hydrogen_is": "two H on metals", "hydrogen": [{"nearest_O_Å": 2.504, "its_metals": "Zn at 1.65 Å (3 O), Zn at 1.88 Å (4 O), In at 2.45 Å (5 O)", "other_H_Å": 5.562, "Bader_charge_e": -0.46}, {"nearest_O_Å": 2.446, "its_metals": "In at 1.84 Å (5 O), In at 2.15 Å (4 O)", "other_H_Å": 5.562, "Bader_charge_e": -0.45}]}, "end_over_the_start_eV": {"r²SCAN": 0.4, "HSE06": 0.51, "DD-PBE0": 0.5, "HISS": 0.61}, "barrier_eV": {"r²SCAN": 1.24, "HSE06": 1.33, "DD-PBE0": 1.33, "HISS": 1.51}, "barrier's_range_across_methods": {"eV": 0.27, "percent_of_their_mean": 20}, "zero-point_change_eV": -0.08, "rates": {"100 °C": {"prefactor_THz": 450.0, "log10_of_the_rate_per_second": {"HSE06": -3.2, "DD-PBE0": -3.3, "HISS": -5.8}, "range_in_decades": 2.5, "H's_rate_over_D's": 1.5}, "250 °C": {"prefactor_THz": 320.0, "log10_of_the_rate_per_second": {"HSE06": 1.7, "DD-PBE0": 1.7, "HISS": -0.1}, "range_in_decades": 1.8, "H's_rate_over_D's": 1.4}, "400 °C": {"prefactor_THz": 270.0, "log10_of_the_rate_per_second": {"HSE06": 4.5, "DD-PBE0": 4.5, "HISS": 3.1}, "range_in_decades": 1.4, "H's_rate_over_D's": 1.3}}, "notes": ["At the saddle, in r²SCAN, the highest filled level lies over the conduction edge or within 0.3 eV of it, so in a larger cell the band may take its electrons."]}], "notes": ["At the start, relaxing in HSE06 led to another structure, with a move of 0.8 Å, so that has no value."]}], "note_on_the_runs": "A run of rough relaxations has up to four, with the time of all and the steps of the longest.", "run_times": ["rough r²SCAN relaxations of a search, in our DFT code, 16 runs (169 atoms): 183 to 532 s each on 8 vCPUs (AMD EPYC, Intel Xeon).", "rough r²SCAN bands, with their saddles and descents, in our DFT code, 19 runs (169 atoms): 204 to 1,811 s each on 8 vCPUs (AMD EPYC, Intel Xeon).", "r²SCAN saddle search and single point, in our DFT code, 4 runs (169 atoms): 188 to 462 s each on 8 vCPUs (AMD EPYC).", "single points in HSE06, DD-PBE0, HISS, with the search for lower states, in our DFT code, 6 runs (169 atoms): 37 to 111 s each on one H200.", "HSE06 saddle search and single point, in our DFT code, 3 runs (169 atoms): 32 to 46 s each on one H200.", "r²SCAN relaxation and single point, in our DFT code, 3 runs (169 atoms): 149 to 210 s each on 8 vCPUs (AMD EPYC).", "HSE06 relaxation and single point, in our DFT code, 3 runs (169 atoms): 21 to 23 s each on one H200.", "the whole cell's rough r²SCAN force constants, by finite differences, in our DFT code, 4 runs (169 atoms): 178 to 228 s each on one H200."]}